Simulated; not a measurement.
{"material": "amorphous Si₆₈Y₂₅Al₇ oxide", "family": "silicate, aluminate and oxynitride glasses", "design": {"Al": 7, "Mg": 0, "Sr": 0, "La": 0, "Y": 25, "Sc": 0, "Ta": 0, "Ti": 0, "nitrogen": 0}, "nominal_atomic_percent": {"Si": 23.94, "Y": 8.8, "Al": 2.46, "O": 64.79}, "method": "One small cell of this glass, which a learned potential quenched from the melt. r²SCAN in the DFT code relaxed the atoms without spin, in a cell whose volume the potential had set, and HSE06 was run on the result. A gap lies between a cell's highest filled and lowest empty levels at Γ, so tail and defect states count. The formation energy is from the elements' crystals and O₂ and N₂ molecules, with no correction. The quench is many orders of magnitude faster than any real melt's, and the glass has no hydrogen or pores, so a deposited film may be denser or lighter. This composition may crystallise or unmix when it is really melted.", "check_against_measurements": "None of these values has been checked against measurements.", "atoms_in_the_cell": {"Al": 2, "O": 50, "Si": 19, "Y": 6}, "shows_crystalline_order": false, "formation_energy_ev_per_atom": -3.115, "r2scan_gap_ev": 4.656, "hse06_gap_ev": 5.751, "relaxation": {"converged": true, "steps": 6, "energy_change_ev": -0.089, "largest_force_left_ev_per_angstrom": 0.037}, "structure_from_the_learned_potential": {"cubic_cell_side_angstrom": 10.32, "positions_angstrom": {"Al": [[4.498, 1.808, 1.612], [1.256, 1.448, 2.45]], "O": [[6.271, 5.909, 8.496], [4.625, 3.665, 1.542], [0.172, 0.66, 1.31], [4.967, 8.002, 7.467], [8.325, 2.216, 0.889], [0.689, 9.175, 5.398], [8.788, 8.634, 8.129], [3.176, 9.829, 6.034], [5.062, 1.081, 0.21], [5.623, 3.428, 8.749], [9.013, 1.127, 6.251], [4.248, 7.087, 9.753], [2.115, 4.23, 4.92], [10.313, 5.513, 8.045], [3.555, 9.594, 9.548], [1.278, 1.371, 6.136], [3.589, 7.409, 5.344], [0.207, 2.647, 3.138], [5.232, 7.094, 3.143], [8.129, 0.333, 2.621], [5.847, 0.09, 8.169], [4.272, 2.531, 5.001], [8.111, 4.036, 8.286], [3.16, 3.81, 9.585], [1.953, 7.845, 8.416], [8.352, 8.82, 4.981], [5.671, 9.073, 5.312], [4.47, 5.097, 4.48], [2.151, 7.693, 0.731], [7.184, 4.55, 0.347], [9.174, 7.726, 0.334], [0.219, 6.27, 2.019], [3.756, 1.634, 8.298], [6.674, 1.133, 5.078], [10.128, 6.806, 5.069], [6.687, 8.143, 9.652], [7.821, 7.069, 2.499], [8.313, 10.125, 10.31], [9.806, 4.159, 10.269], [8.558, 4.337, 2.482], [6.503, 3.201, 3.694], [2.554, 6.644, 3.159], [3.77, 4.055, 7.002], [2.662, 2.24, 1.502], [1.97, 0.452, 3.719], [9.967, 8.497, 2.928], [5.102, 1.005, 3.01], [2.211, 4.963, 1.323], [9.706, 3.41, 5.514], [0.078, 2.81, 7.997]], "Si": [[4.06, 3.212, 8.357], [5.579, 1.965, 4.25], [3.602, 3.969, 5.382], [3.119, 3.744, 0.861], [6.777, 4.487, 9.037], [9.842, 8.333, 4.555], [8.242, 8.65, 9.66], [4.613, 0.47, 9.11], [8.595, 3.799, 0.955], [10.213, 2.186, 6.5], [5.547, 7.319, 8.82], [9.716, 4.16, 8.612], [2.938, 8.095, 9.641], [9.298, 7.374, 1.919], [1.827, 0.092, 5.278], [1.832, 6.48, 1.716], [3.952, 6.604, 4.008], [8.892, 0.706, 1.213], [4.329, 8.654, 6.092]], "Y": [[0.235, 7.432, 7.32], [0.311, 4.722, 4.01], [6.724, 8.985, 3.435], [7.352, 10.07, 6.699], [8.51, 2.145, 4.036], [6.358, 5.107, 2.579]]}}, "structure_relaxed_by_dft": {"cubic_cell_side_angstrom": 10.32, "positions_angstrom": {"Al": [[4.504, 1.813, 1.599], [1.237, 1.447, 2.433]], "O": [[6.282, 5.904, 8.488], [4.619, 3.675, 1.511], [0.154, 0.631, 1.315], [4.954, 8.003, 7.477], [8.311, 2.213, 0.977], [0.674, 9.214, 5.41], [8.77, 8.637, 8.142], [3.18, 9.824, 6.034], [5.062, 1.071, 0.201], [5.579, 3.424, 8.8], [9.036, 1.137, 6.229], [4.256, 7.055, 9.751], [2.125, 4.22, 4.93], [10.241, 5.507, 8.038], [3.581, 9.569, 9.521], [1.299, 1.406, 6.112], [3.612, 7.405, 5.347], [0.203, 2.672, 3.097], [5.239, 7.077, 3.136], [8.128, 0.299, 2.639], [5.856, 0.112, 8.155], [4.274, 2.534, 4.998], [8.086, 3.979, 8.293], [3.106, 3.799, 9.571], [1.974, 7.818, 8.405], [8.371, 8.823, 4.978], [5.67, 9.084, 5.315], [4.478, 5.09, 4.487], [2.171, 7.687, 0.722], [7.188, 4.538, 0.347], [9.174, 7.755, 0.344], [0.232, 6.285, 2.017], [3.746, 1.629, 8.285], [6.683, 1.151, 5.063], [10.157, 6.831, 5.08], [6.676, 8.134, 9.669], [7.852, 7.076, 2.513], [8.267, 10.139, 10.318], [9.795, 4.129, 10.264], [8.552, 4.372, 2.482], [6.495, 3.213, 3.666], [2.57, 6.639, 3.165], [3.766, 4.061, 7.008], [2.664, 2.239, 1.495], [1.973, 0.47, 3.714], [9.987, 8.52, 2.931], [5.092, 1.024, 3.008], [2.212, 4.959, 1.335], [9.72, 3.421, 5.513], [0.077, 2.807, 7.993]], "Si": [[4.028, 3.208, 8.359], [5.578, 1.972, 4.241], [3.607, 3.961, 5.388], [3.104, 3.735, 0.852], [6.758, 4.467, 9.041], [9.87, 8.346, 4.553], [8.225, 8.663, 9.669], [4.612, 0.473, 9.095], [8.596, 3.789, 0.97], [10.232, 2.194, 6.493], [5.552, 7.311, 8.816], [9.694, 4.14, 8.61], [2.955, 8.074, 9.624], [9.324, 7.404, 1.923], [1.834, 0.107, 5.276], [1.846, 6.486, 1.722], [3.967, 6.594, 4.016], [8.875, 0.69, 1.229], [4.332, 8.653, 6.098]], "Y": [[0.221, 7.429, 7.342], [0.326, 4.709, 4.024], [6.749, 8.975, 3.443], [7.371, 10.087, 6.692], [8.508, 2.151, 4.045], [6.357, 5.109, 2.554]]}}, "run_times": ["a learned potential's quench at 7 K/ps in LAMMPS, 4 melts to a run, 4 runs (398 to 403 atoms): 3,030 to 3,310 s each on 4 vCPUs (AMD EPYC).", "a learned potential's quench of 6 small cells in LAMMPS (82 atoms): 284 s on 4 vCPUs (AMD EPYC).", "r²SCAN relaxation, 6 runs (77 to 82 atoms): 20 to 55 s each on 16 vCPUs (AMD EPYC, Intel Xeon).", "r²SCAN single point, 6 runs (77 to 82 atoms): 7 to 10 s each on 16 vCPUs (AMD EPYC, Intel Xeon).", "HSE06 single point, 6 runs (77 to 82 atoms): 11 to 27 s each on 16 vCPUs (AMD EPYC)."]}